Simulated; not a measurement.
{"film": "amorphous Ga₂O₃", "defect": "one H in an oxygen vacancy", "series": "Single H atoms in oxygen vacancies in amorphous Ga₂O₃, from site to site", "method": "Plane-wave PAW DFT in our DFT code, at the one k-point (¼, ¼, ¼) and at the film's own fixed lattice. r²SCAN found the structures, with the middle of a smooth cutoff at 330 eV in the searches and then at 540 eV. HSE06, DD-PBE0 and HISS are single points at those structures, at 510 eV. DD-PBE0 has 1/ε∞ = 0.307 of exact exchange, by the film's calculated ε∞, and HISS is a double range-separated hybrid. An even number of electrons was relaxed without spin, and then tested for a lower magnetic state in r²SCAN, but in the hybrids only at saddles with a narrow gap. \"HSE06, relaxed\" is no single point, but has each structure converged again in HSE06. At each charge DFT relaxed starting structures about the site, and for a full shell that stayed there a learned potential proposed more. The lowest form at the site was taken, which needn't be the lowest in the cell. Where hops were searched, it then settled, step by step, into any lower minimum that it reaches with its electrons kept, either over less than 0.2 eV or, if that minimum is no hop away, by a way no higher than its lowest hop. Values are for the settled form unless they say otherwise. Only forms with the H on metal were searched, and a hydroxyl beside trapped electrons may lie lower. Further electrons count as the defect's if a metal within 4.2 Å of the H has a good share of them, so their trap may be a new bond beside it. Some starts at −1 moved metals or an O by 1 to 3 Å to make room for one, and how fast such a form arises is unknown. The learned potential followed up only the first round of those starts, and only where that gave a new or lower form. A hop moves an O or H by over 1.5 Å to another site, or changes what an H is bonded to. It keeps any trapped electrons at every minimum and saddle on its way, and in r²SCAN has a barrier back of at least 0.15 eV. Its barrier is r²SCAN's highest saddle over the start, with no zero-point energy or correction for images. Where it has several, those within 0.1 eV of that one were tested too, and some lower ones, as where its prefactor is large. Its rate adds the waiting time over any of them that lengthens the wait by a quarter or more in some method. An untested one may still be the slowest. A rate is along that one way, and counts no time in any minimum but the start. A hop's end may fall further. A single hop may be undone, so these aren't the activation energies of diffusion. Climbing-image nudged elastic bands (NEBs) ran towards the likeliest neighbouring minima. A saddle was sought at each hump, and any that converged was relaxed down both sides, until saddles, or NEBs with no hump, joined the two ends, or a few rounds had run. The lowest hops found are given, with each sort of end in turn. Rates are from harmonic transition-state theory with quantum modes and no thermal expansion, times Skodje and Truhlar's tunnelling factor for a parabolic barrier. A prefactor is one saddle's rate divided by exp(−barrier/kT), so it includes the zero-point energy, which the barrier leaves out. Every method's rate has r²SCAN's prefactor, in which any other mode within 15 cm⁻¹ of zero counts as 15. The modes are the whole cell's, at the lower cutoff. Structures and charges are r²SCAN's. In, Ga and Zn count as bonded to O within 2.65, 2.35 and 2.5 Å, and to H within 2.45, 2.2 and 2.25. A bond to O is broken or made if it passes that by 0.15 Å on both sides. Coordinates are in Å from the O, the vacant site, the H or the middle of two H.", "film's_making": "The film is modelled by 8 cubic, periodic and stoichiometric cells of 180 atoms, with no surface and no hydrogen of their own. A learned potential cooled each from a melt, at 10 K/ps from 1,900 to 700 K, at no pressure. r²SCAN relaxed the cells to zero pressure, though a cube keeps a shear stress of about 1 GPa, and aged them: it put a vacancy (neutral, and +2) or a proton at each O, or a hydride beside each metal atom, relaxed, undid that and relaxed again, and kept any form that was over 0.04 eV lower with no O–O or metal–metal bond. A wider search can still find lower ones. A sputtered or ALD film isn't made so, and its structure may differ.", "known_errors": "At 34 sites r²SCAN's search was repeated with twice the effort and another seed. Of their 50 lowest barriers, 37 stayed within 0.05 eV. The rest moved by a median of 24%, and three several-fold, mostly as the defect began in another form. At the full cutoff and with opposite finite differences, 12 hops' r²SCAN prefactors moved by 0.08 of a decade (root mean square; 20%), but the harmonic approximation itself wasn't tested. Converged again in cells eight times as large, in r²SCAN at the lower cutoff, 61 barriers moved by 0.10 eV (root mean square; 12% of their mean), and most where the defect rearranges the film widely. Nine more had saddles whose filled level lay over r²SCAN's conduction edge or within 0.3 eV of it, and at least four of those ionised. Even with their electrons kept at the defect, the nine fell by 25% on average (17% in HSE06 at those structures), and two by over 75%. At the same structures, 31 r²SCAN barriers differed in VASP by 0.05 eV (root mean square; 6%). Against the RPA at the same structures, 36 barriers of defects with H were on average 12% lower in r²SCAN, and 7 to 8% in HSE06 and DD-PBE0, while HISS's scattered by 12%. For 24 of bare vacancies, the root mean square difference was 5% in HSE06 and DD-PBE0, 10% in r²SCAN and 14% in HISS.", "lab_check": "We found no measured barrier or rate that is known to be this defect's, so these values are unchecked. Models of films' anneals and transistors' drift that were built on like calculations have missed their tests against measurements.", "cell": {"atoms": "Ga72 O108", "side_Å": 12.88, "film's_density_g/cm³": 5.26}, "site": "cell 2, site 114 (Ga4), an O that was chosen at random, apart from its cell's others", "charges": [{"charge": "+1", "start": {"vacant_O_site_in_the_perfect_film": {"its_metals_(and_how_many_O_each_has)": "Ga at 1.83 Å (4 O), Ga at 2.00 Å (6 O), Ga at 2.06 Å (5 O), Ga at 2.13 Å (5 O)", "Bader_charge_e": -1.34, "electron's_potential_energy_over_the_mean_at_O_eV": -0.11}, "hydrogen_is": "H on metal", "hydrogen": [{"nearest_O_Å": 2.436, "its_metals": "Ga at 1.57 Å (3 O)", "Bader_charge_e": -0.46}]}, "search": "36 relaxations at neighbouring places, 24 NEBs and 27 saddles", "hops": [{"hop": "from H on metal to a hydroxyl", "saddles_on_the_way": 1, "H_moves_Å": [3.43], "film's_change": {"furthest_move": "O by 0.75 Å", "move_over_0.5_Å": "1 O", "bonds_made": "1 Ga–O"}, "saddle": {"its_unstable_mode_moves_most": "H", "hydrogen": [{"nearest_O_Å": 1.381, "next_O_Å": 2.32, "between_those_O_Å": 2.79, "nearest_O's_metals": "Ga at 1.80 Å (4 O), Ga at 1.87 Å (5 O)", "its_metals": "Ga at 1.66 Å (3 O), Ga at 1.99 Å (4 O)", "Bader_charge_e": 0.05}], "atoms_within_3.5_Å_of_the_moving_H_xyz": "H 0.00 0.00 0.00; O -0.06 0.98 -0.97; Ga -0.72 -1.27 0.79; Ga 1.70 0.61 -0.83; O -2.09 -0.87 -0.50; O 1.88 1.28 0.95; Ga -1.68 0.57 -1.80; O 1.94 -1.17 -1.42; O -1.80 -0.30 2.05; O -0.67 2.11 2.20; Ga -3.06 0.60 0.93; Ga 2.52 -0.04 2.05; O -2.83 1.62 -0.68; Ga 2.19 -2.56 -0.02; Ga 0.82 2.99 1.50; O -1.03 -2.88 1.65", "imaginary_wavenumber_cm⁻¹": 1083}, "end": {"hydrogen_is": "a hydroxyl", "hydrogen": [{"nearest_O_Å": 0.967, "next_O_Å": 2.34, "between_those_O_Å": 2.75, "nearest_O's_metals": "Ga at 1.87 Å (4 O), Ga at 1.97 Å (5 O)", "Bader_charge_e": 0.59}], "trapped_electrons": {"of_the_highest_filled_level": "Ga with 3 O has 32% (and gains 0.94 e), Ga with 4 O has 7% (and gains 0.14 e)", "closest_of_those_metals": "Ga–Ga at 2.92 Å, against 3.29 in the perfect film"}}, "end_over_the_start_eV": {"r²SCAN": 0.28, "HSE06": 0.26, "DD-PBE0": 0.34, "HISS": 0.57, "HSE06, relaxed": 0.26}, "barrier_eV": {"r²SCAN": 1.52, "HSE06": 1.64, "DD-PBE0": 1.73, "HISS": 1.93, "HSE06, relaxed": 1.64}, "barrier's_range_across_methods": {"eV": 0.41, "percent_of_their_mean": 24}, "zero-point_change_eV": -0.08, "rates": {"100 °C": {"prefactor_THz": 110.0, "log10_of_the_rate_per_second": {"r²SCAN": -6.5, "HSE06": -8.1, "DD-PBE0": -9.3, "HISS": -12.0, "HSE06, relaxed": -8.1}, "range_in_decades": 5.5, "H's_rate_over_D's": 2.8}, "250 °C": {"prefactor_THz": 44.0, "log10_of_the_rate_per_second": {"r²SCAN": -1.0, "HSE06": -2.1, "DD-PBE0": -3.0, "HISS": -5.0, "HSE06, relaxed": -2.1}, "range_in_decades": 3.9, "H's_rate_over_D's": 1.9}, "400 °C": {"prefactor_THz": 31.0, "log10_of_the_rate_per_second": {"r²SCAN": 2.1, "HSE06": 1.2, "DD-PBE0": 0.6, "HISS": -1.0, "HSE06, relaxed": 1.2}, "range_in_decades": 3.1, "H's_rate_over_D's": 1.7}}}, {"hop": "from H on metal to a hydroxyl", "saddles_on_the_way": 1, "H_moves_Å": [2.01], "film's_change": {"furthest_move": "Ga by 0.35 Å"}, "saddle": {"its_unstable_mode_moves_most": "H", "hydrogen": [{"nearest_O_Å": 1.261, "next_O_Å": 2.68, "between_those_O_Å": 3.6, "nearest_O's_metals": "Ga at 1.89 Å (4 O), Ga at 1.96 Å (6 O)", "Bader_charge_e": 0.16}], "atoms_within_3.5_Å_of_the_moving_H_xyz": "H 0.00 0.00 0.00; O 0.71 0.12 1.03; Ga -1.49 -0.03 -1.23; Ga 1.78 1.26 -0.03; Ga 1.27 -1.25 -1.97; Ga 1.31 -1.63 1.68; O -2.05 -1.68 -0.42; O 2.50 -0.12 -1.08; O -2.58 1.00 -0.05; O 1.29 -2.45 -0.27; O 0.96 2.55 -1.01; Ga -1.76 1.84 1.44; O -0.69 -2.36 1.65; Ga -0.60 -2.88 -0.54; Ga -2.37 -1.40 1.41; O -0.31 -2.22 -2.32; O -2.20 0.11 2.46; O -0.14 2.20 2.46; Ga 0.67 1.94 -2.79; O 0.93 0.15 -3.34", "imaginary_wavenumber_cm⁻¹": 1260}, "end": {"hydrogen_is": "a hydroxyl", "hydrogen": [{"nearest_O_Å": 0.974, "next_O_Å": 2.65, "between_those_O_Å": 2.95, "nearest_O's_metals": "Ga at 1.95 Å (4 O), Ga at 2.00 Å (6 O), Ga at 2.26 Å (5 O)", "Bader_charge_e": 0.56}], "trapped_electrons": {"of_the_highest_filled_level": "Ga with 3 O has 31% (and gains 0.98 e), Ga with 5 O has 6% (and gains 0.14 e)", "closest_of_those_metals": "Ga–Ga at 2.97 Å, against 3.22 in the perfect film"}}, "end_over_the_start_eV": {"r²SCAN": 1.49, "HSE06": 1.45, "DD-PBE0": 1.52, "HISS": 1.69, "HSE06, relaxed": 1.45}, "barrier_eV": {"r²SCAN": 1.76, "HSE06": 1.83, "DD-PBE0": 1.93, "HISS": 2.15, "HSE06, relaxed": 1.83}, "barrier's_range_across_methods": {"eV": 0.39, "percent_of_their_mean": 21}, "zero-point_change_eV": -0.11, "rates": {"100 °C": {"prefactor_THz": 1800.0, "log10_of_the_rate_per_second": {"r²SCAN": -8.5, "HSE06": -9.4, "DD-PBE0": -10.8, "HISS": -13.8, "HSE06, relaxed": -9.4}, "range_in_decades": 5.3, "H's_rate_over_D's": 3.3}, "250 °C": {"prefactor_THz": 590.0, "log10_of_the_rate_per_second": {"r²SCAN": -2.2, "HSE06": -2.8, "DD-PBE0": -3.8, "HISS": -5.9, "HSE06, relaxed": -2.8}, "range_in_decades": 3.8, "H's_rate_over_D's": 2.2}, "400 °C": {"prefactor_THz": 360.0, "log10_of_the_rate_per_second": {"r²SCAN": 1.4, "HSE06": 0.9, "DD-PBE0": 0.1, "HISS": -1.5, "HSE06, relaxed": 0.9}, "range_in_decades": 2.9, "H's_rate_over_D's": 1.9}}}, {"hop": "H moves among the metals, but ends on the same ones", "saddles_on_the_way": 1, "H_moves_Å": [3.93], "film's_change": {"furthest_move": "Ga by 0.98 Å", "move_over_0.5_Å": "1 Ga and 1 O", "bonds_broken": "1 Ga–O"}, "saddle": {"its_unstable_mode_moves_most": "H", "hydrogen": [{"nearest_O_Å": 2.365, "its_metals": "Ga at 1.54 Å (3 O)", "Bader_charge_e": -0.35}], "atoms_within_3.5_Å_of_the_moving_H_xyz": "H 0.00 0.00 0.00; Ga -0.07 0.85 1.28; O 1.98 -1.17 0.56; O -1.01 2.15 0.09; O 1.09 -0.86 -2.06; Ga 1.13 -2.20 -0.79; O 0.36 -0.43 2.56; O -0.71 -2.49 -0.44; Ga -0.43 0.33 -2.84; Ga -2.63 1.30 -0.44; Ga 2.26 0.54 -1.90; O -2.99 -0.52 -0.35; O 2.84 1.31 -0.28; Ga -2.18 -1.83 -1.40; O 0.98 1.61 -2.60; O -1.98 1.28 -2.26; Ga 1.65 -1.77 2.32; O -0.36 2.15 2.57", "imaginary_wavenumber_cm⁻¹": 144}, "end": {"hydrogen_is": "H on metal", "hydrogen": [{"nearest_O_Å": 2.504, "its_metals": "Ga at 1.54 Å (3 O)", "Bader_charge_e": -0.39}]}, "end_over_the_start_eV": {"r²SCAN": 1.04, "HSE06": 1.07, "DD-PBE0": 1.08, "HISS": 1.09, "HSE06, relaxed": 1.06}, "barrier_eV": {"r²SCAN": 1.77, "HSE06": 1.81, "DD-PBE0": 1.83, "HISS": 1.89, "HSE06, relaxed": 1.81}, "barrier's_range_across_methods": {"eV": 0.12, "percent_of_their_mean": 6}, "zero-point_change_eV": -0.03, "rates": {"100 °C": {"prefactor_THz": 48.0, "log10_of_the_rate_per_second": {"r²SCAN": -10.3, "HSE06": -10.7, "DD-PBE0": -11.0, "HISS": -11.8, "HSE06, relaxed": -10.7}, "range_in_decades": 1.6, "H's_rate_over_D's": 1.1}, "250 °C": {"prefactor_THz": 47.0, "log10_of_the_rate_per_second": {"r²SCAN": -3.4, "HSE06": -3.7, "DD-PBE0": -3.9, "HISS": -4.5, "HSE06, relaxed": -3.7}, "range_in_decades": 1.1, "H's_rate_over_D's": 1.1}, "400 °C": {"prefactor_THz": 47.0, "log10_of_the_rate_per_second": {"r²SCAN": 0.4, "HSE06": 0.2, "DD-PBE0": 0.0, "HISS": -0.5, "HSE06, relaxed": 0.2}, "range_in_decades": 0.9, "H's_rate_over_D's": 1.1}}}]}], "note_on_the_runs": "A run of rough relaxations has up to four, with the time of all and the steps of the longest.", "run_times": ["rough r²SCAN relaxations of a search, in our DFT code, 9 runs (180 atoms): 325 to 599 s each on 8 vCPUs (AMD EPYC).", "rough r²SCAN bands, with their saddles and descents, in our DFT code, 24 runs (180 atoms): 131 to 2,717 s each on 8 vCPUs (AMD EPYC, Intel Xeon).", "r²SCAN saddle search and single point, in our DFT code, 3 runs (180 atoms): 305 to 382 s each on 8 vCPUs (AMD EPYC, Intel Xeon).", "single points in HSE06, DD-PBE0, HISS, with the search for lower states, in our DFT code, 6 runs (180 atoms): 38 to 47 s each on one H200.", "HSE06 saddle search and single point, in our DFT code, 3 runs (180 atoms): 27 to 32 s each on one H200.", "r²SCAN relaxation and single point, in our DFT code, 3 runs (180 atoms): 230 to 266 s each on 8 vCPUs (AMD EPYC).", "HSE06 relaxation and single point, in our DFT code, 3 runs (180 atoms): 24 to 31 s each on one H200.", "the whole cell's rough r²SCAN force constants, by finite differences, in our DFT code, 4 runs (180 atoms): 168 to 195 s each on one H200."]}